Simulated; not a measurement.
{"series": "Adsorption of chlorinating gases on Si(111), with one H on each top Si atom, beyond DFT", "what_changes": "the gas", "about": "These values are gathered from the members' own records, and the series may have further members that aren't given here. A pair of members is compared in the methods that have both. The methods disagree on it if two put it in opposite orders, each by more than any stated margin, and it's otherwise too close to tell if one is within that margin. Signs are counted likewise. A percentage is null where the mean size is within the margin. Agreement between methods doesn't show that they're right.", "quantities": [{"quantity": "adsorption energy, in eV", "methods_and_checks": ["Plane-wave PAW DFT, with one adsorbate in a periodic slab's cell. A learned potential proposed the poses, r²SCAN+rVV10 relaxed the best, and the other functionals took its lowest structure, which they relaxed again on metals and left as it was elsewhere, so another form may be lower in them. Each value is for the lowest structure found in which the adsorbate stays whole, counted from the clean slab and the free adsorbate, and is negative for binding. A member that reacted in every start, or in effect in its lowest structure, is missing. Reactions weren't searched for and no barrier was calculated, so a member with no remark on a lower product may be only metastable too. Members can also differ in their cell, as each one's coverage shows, and unlike surfaces in their slab's thickness and in how fully they're ended. The methods beyond DFT are single points on r²SCAN+rVV10's structures. The RPA takes the whole slab and PBEsol's orbitals, and rSE adds renormalised single excitations. A CCSD(T)-corrected value is RPA+rSE's on the slab, or failing that r²SCAN+rVV10's, plus CCSD(T)'s difference from it on a capped cluster."], "members": [{"member": "HCl", "note": "0.9 per nm²; no bond to the surface; in r²SCAN+rVV10 its class is unchecked against measurements; in CCSD(T) its class is unchecked against measurements", "CCSD(T)-corrected": -0.11, "RPA+rSE": -0.11, "RPA": -0.07, "r²SCAN+rVV10": -0.12, "rev-vdW-DF2": -0.13, "RPBE-D3": -0.14, "HSE06-D3": -0.17, "ωB97M-V": -0.12}, {"member": "BCl3", "note": "0.9 per nm²; no bond to the surface; in r²SCAN+rVV10 its class is unchecked against measurements; in CCSD(T) its class is unchecked against measurements", "CCSD(T)-corrected": -0.25, "RPA+rSE": -0.25, "RPA": -0.21, "r²SCAN+rVV10": -0.24, "rev-vdW-DF2": -0.26, "RPBE-D3": -0.25, "HSE06-D3": -0.35, "ωB97M-V": -0.31}], "agreement": {"margin": 0.05, "all methods": {"on_each_member's_sign": {"agree": 2, "disagree": 0}, "on_each_pair's_order": {"agree": 1, "disagree": 0}}, "RPA+rSE against CCSD(T)-corrected": {"on_each_member's_sign": {"agree": 2, "disagree": 0}, "on_each_pair's_order": {"agree": 1, "disagree": 0}, "mean_difference": 0.0, "mean_absolute_difference_as_percent_of_the_mean_size": 0.0, "mean_absolute_difference_in_changes_between_members_as_percent_of_their_mean_size": 0.0}, "RPA against CCSD(T)-corrected": {"on_each_member's_sign": {"agree": 2, "disagree": 0}, "on_each_pair's_order": {"agree": 1, "disagree": 0}, "mean_difference": 0.04, "mean_absolute_difference_as_percent_of_the_mean_size": 22.2, "mean_absolute_difference_in_changes_between_members_as_percent_of_their_mean_size": 0.0}, "r²SCAN+rVV10 against CCSD(T)-corrected": {"on_each_member's_sign": {"agree": 2, "disagree": 0}, "on_each_pair's_order": {"agree": 1, "disagree": 0}, "mean_difference": 0.0, "mean_absolute_difference_as_percent_of_the_mean_size": 5.6, "mean_absolute_difference_in_changes_between_members_as_percent_of_their_mean_size": 14.3}, "rev-vdW-DF2 against CCSD(T)-corrected": {"on_each_member's_sign": {"agree": 2, "disagree": 0}, "on_each_pair's_order": {"agree": 1, "disagree": 0}, "mean_difference": -0.015, "mean_absolute_difference_as_percent_of_the_mean_size": 8.3, "mean_absolute_difference_in_changes_between_members_as_percent_of_their_mean_size": 7.1}, "RPBE-D3 against CCSD(T)-corrected": {"on_each_member's_sign": {"agree": 2, "disagree": 0}, "on_each_pair's_order": {"agree": 1, "disagree": 0}, "mean_difference": -0.015, "mean_absolute_difference_as_percent_of_the_mean_size": 8.3, "mean_absolute_difference_in_changes_between_members_as_percent_of_their_mean_size": 21.4}, "HSE06-D3 against CCSD(T)-corrected": {"on_each_member's_sign": {"agree": 2, "disagree": 0}, "on_each_pair's_order": {"agree": 1, "disagree": 0}, "mean_difference": -0.08, "mean_absolute_difference_as_percent_of_the_mean_size": 44.4, "mean_absolute_difference_in_changes_between_members_as_percent_of_their_mean_size": 28.6}, "ωB97M-V against CCSD(T)-corrected": {"on_each_member's_sign": {"agree": 2, "disagree": 0}, "on_each_pair's_order": {"agree": 1, "disagree": 0}, "mean_difference": -0.035, "mean_absolute_difference_as_percent_of_the_mean_size": 19.4, "mean_absolute_difference_in_changes_between_members_as_percent_of_their_mean_size": 35.7}}}]}